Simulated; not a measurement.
{"material": "I-4 Ni₃P(100) on Pbcn Rh₂S₃(100)", "family": "metals on semiconductors and insulators", "design": {"substrate": "Rh2S3", "film": "Ni3P", "fit": 1}, "method": "One abrupt interface between two stoichiometric slabs in vacuum, at 0 K, with the film strained to the substrate. Indices are on the axes of each space group's standard setting. Each crystal was relaxed beforehand in r²SCAN+rVV10 in VASP. The learned potential PET-MAD ranked its faces and endings, and with D3 chose the arrangement, and but for magnetic metals and some other magnets set the film's thinning and inner displacements and each slab's far face, which DFT holds as they are. r²SCAN+rVV10 in our DFT code (PAW, 480 eV, dipole correction) relaxed up to 6 Å on each side of the interface, and the same atoms of each slab alone, for up to three pairs of endings. The values are those of the pair with the highest work of separation less the cost of its two cuts, which is the potential's less what the bare slabs gain in DFT. Band edges are those of the unstrained bulk crystals in HSE06, plus any spin–orbit shift from r²SCAN in VASP, lined up by the atoms' potentials in each slab's middle, and followed to the interface along any field there.", "check_against_measurements": {"summary": "The barriers were compared with published measurements on 249 pairs, whatever face was measured and with a pair's two barriers related by its measured gap, and were 0.45 eV off for electrons and 0.53 for holes (root mean square), with the largest misses on wide gaps. Their differences between two substrates under one metal beat predicting none, though for electrons only narrowly without the gaps of over 5 eV, but those between two metals on one substrate didn't: they were 0.44 eV off against 0.38, though 70% of those measured at 0.2 eV or more had the right sign. The works were compared with those of 62 pairs, mostly from liquid drops on ceramics or glass and then raised by 28% (the median by which the solid metals' calculated surface energies exceed their liquids' measured surface tensions), and were 0.76 J/m² too high on average, most of all on nitrides, SiC and diamond, and their differences were worse than predicting none (1.04 against 0.54 J/m²). The dipole is unchecked. Where two metals' barriers were calculated to differ by 0.65 eV or more, the measured difference was typically a third of that, so a ranking of metals is the calculation's, and may not hold in real contacts. The 25 electron barriers that were calculated at 0.6 eV or less, with 1.5 eV or more for holes, were 0.5 eV too low on average. About a fifth of the library was added after this comparison: most of its magnets, ordered alloys and semimetals, every crystal of over 24 atoms, and those with Pr, Nd or a noble gas. Eleven electron barriers with those metals, seven of them Cr's, were then 0.77 eV off, or 0.43 without Cr on BN, which was 2.2 eV too low. Three more were stopped unfinished.", "properties": {"electron barrier": {"bar": "missed, with an error in a change of substrate of 0.63 eV, against a bar of 0.40 and 1.31 for predicting no change", "least_change_taken_as_resolved": "0.65 eV"}, "hole barrier": {"bar": "missed, with an error in a change of substrate of 0.80 eV, against a bar of 0.40 and 1.71 for predicting no change", "least_change_taken_as_resolved": "0.8 eV"}}, "failed": {"a barrier's change between two metals on one substrate": "an error of 0.44 eV, against a bar of 0.40 and 0.38 for predicting no change", "work of separation": "an error in a change of 1.04 J/m², against a bar of 0.45 and 0.54 for predicting no change"}}, "known_limit": "Against measurements of liquid metals on crystals with a gap, this method's works of separation did worse than predicting no change. They are those of ideal, clean faces, and can be many times the measured ones, above all on diamond, SiC and nitrides.", "warnings": ["Nothing tests how far the two crystals would react in time, or whether this interface could be grown. Other faces, endings or oxygen contents can give very different values."], "caution": "Some of these results are doubtful; see the notes after them.", "substrate": {"formula": "Rh2S3", "space_group": "Pbcn", "lattice_lengths_A": [8.486, 5.989, 6.145], "face": "(100)", "cells_in_the_ending": 1, "outer_planes_before_relaxing": "S₂, Rh₂ at 0.4 Å, S₂ at 1.3 Å, Rh₂ at 2.2 Å", "on_the_relaxed_bare_face": "each element's outermost atom lies at a depth of 0.0 Å for S and 0.5 Å for Rh", "hse06_gap_eV": 1.14, "r2scan_rvv10_gap_without_spin_orbit_coupling_eV": 0.46, "spin_orbit_coupling_included": true, "bare_ionisation_energy_eV": 5.69, "bare_electron_affinity_eV": 4.55}, "film": {"formula": "Ni3P", "space_group": "I-4", "lattice_lengths_A": [8.844, 8.844, 4.317], "face": "(100)", "cells_in_the_ending": 1, "outer_planes_before_relaxing": "Ni, NiP at 0.4 Å, Ni at 0.7 Å, NiP at 1.3 Å (the cut goes through a plane of Ni₂, and leaves it partly filled, with Ni)", "on_the_relaxed_bare_face": "each element's outermost atom lies at a depth of 0.0 Å for P and 0.5 Å for Ni", "note": "The lattice lengths are the unstrained crystal's, and the bare levels the strained film's.", "bare_work_function_eV": 4.93}, "fit": "2 cells of Ni₃P(100) on 2 of Rh₂S₃(100), with [001] along [011], in 73.6 Å² and 216 atoms; the film is strained by −0.1% and −3.5% in the plane and +2.7% along its normal", "values": {"electron_barrier_eV": 0.65, "hole_barrier_eV": 0.49, "work_of_separation_J_per_m2": 2.25, "shortest_distance_across_A": 2.11, "interface_dipole_eV": -0.27}, "standard_errors": {"work_of_separation_J_per_m2": 0.01, "electron_barrier_eV": 0.08, "hole_barrier_eV": 0.08, "interface_dipole_eV": 0.02, "shortest_distance_across_A": 0.01}, "definitions": {"electron_barrier_eV": "The substrate's conduction edge less the Fermi level.", "hole_barrier_eV": "The Fermi level less the substrate's valence edge.", "work_of_separation_J_per_m2": "The energy to part the interface into two relaxed slabs, with the film still strained.", "shortest_distance_across_A": "The shortest distance between an atom of the substrate and one of the film.", "interface_dipole_eV": "How far joining raises the film's levels against the substrate's, from where a common vacuum level puts them.", "standard_errors": "Rough allowances for tied endings, a field in a slab, charge in r²SCAN's bands or a semimetal's gap on the k-mesh. They aren't statistical, and leave out the method's own error."}, "search": ["the learned potential PET-MAD, with D3's dispersion, relaxed 48 placings of 3 pairs of endings, and has a work of separation of 2.40 J/m² for this one", "Rh₂S₃ ends, before relaxing and in one cell of its face, in S₂, Rh₂ at 0.4 Å, S₂ at 1.3 Å, Rh₂ at 2.2 Å", "Ni₃P ends, before relaxing and in one cell of its face, in Ni, NiP at 0.4 Å, Ni at 0.7 Å, NiP at 1.3 Å (the cut goes through a plane of Ni₂, and leaves it partly filled, with Ni)"], "other_endings": ["in the same DFT with Ni₃P ending in Ni₂, NiP at 0.7 Å, NiP at 1.3 Å, Ni₂ at 1.9 Å (the cut goes through a plane of Ni₃, and leaves it partly filled, with Ni₂), which ranks 0.03 J/m² behind: electron barrier 0.49 eV, hole barrier 0.65 eV, dipole −0.30 eV and work of separation 2.23 J/m², with a bare work function of 4.74 eV for Ni₃P and Ni–S nearest across (its joined cell's furthest atom, of Ni, moved 0.70 Å)", "in the same DFT with Ni₃P ending in NiP, Ni at 0.4 Å, Ni₂ at 0.8 Å, Ni at 1.2 Å, which ranks 0.26 J/m² behind: electron barrier 0.52 eV, hole barrier 0.62 eV, dipole −0.20 eV and work of separation 1.89 J/m², with a bare work function of 4.87 eV for Ni₃P and Ni–S nearest across (its joined cell's furthest atom, of P, moved 0.34 Å)", "another pair of endings ties with the first, in this ranking or in the potential's alone, so its values could have come first"], "bonding": "shortest distance across 2.11 Å (Ni–S, the film's atom first); contacts within 1.17 times their covalent radii and 0.7 Å of both atoms' shortest: Ni–S 12.2 per nm² at 2.11–2.61 Å, P–Rh 5.4 per nm² at 2.39–2.45 Å, Ni–Rh 5.4 per nm² at 2.51–2.78 Å", "structure": {"cell_A": [[5.989, 6.145, 0.0], [-5.989, 6.145, 0.0], [0.0, 0.0, 51.2]], "symbols": "S S Rh Rh S S Rh Rh S S S S Rh Rh S S Rh Rh S S S S Rh Rh S S Rh Rh S S S S Rh Rh S S Rh Rh S S S S Rh Rh S S Rh Rh S S S S Rh Rh S S Rh Rh S S S S Rh Rh S S Rh Rh S S S S Rh Rh S S Rh Rh S S S S Rh Rh S S Rh Rh S S S S Rh Rh S S Rh Rh S S S S Rh Rh S S Rh Rh S S S S Rh Rh S S Rh Rh S S Ni Ni P Ni Ni P Ni Ni Ni Ni P Ni Ni P Ni Ni Ni Ni P Ni Ni P Ni Ni Ni Ni P Ni Ni P Ni Ni Ni Ni P Ni Ni P Ni Ni Ni Ni P Ni Ni P Ni Ni Ni Ni P Ni Ni P Ni Ni Ni Ni P Ni Ni P Ni Ni Ni Ni P Ni Ni P Ni Ni Ni Ni P Ni Ni P Ni Ni Ni Ni P Ni Ni P Ni Ni Ni Ni P Ni Ni P Ni Ni", "substrate_atoms": 120, "positions_from_the_learned_potential_A": [[-2.36, 6.78, 6.6], [2.35, 3.71, 6.6], [-1.61, 8.92, 7.12], [1.6, 5.85, 7.12], [0.33, 1.49, 7.84], [-0.34, 10.7, 7.83], [1.5, 3.26, 8.8], [-1.5, 6.33, 8.8], [2.37, 5.47, 9.23], [-2.37, 8.54, 9.23], [0.65, 2.42, 10.83], [5.33, 5.49, 10.83], [-4.51, 6.34, 11.21], [-1.48, 9.41, 11.21], [2.71, 4.61, 12.12], [-2.71, 7.68, 12.12], [4.5, 5.94, 13.03], [1.49, 2.87, 13.03], [-0.65, 9.87, 13.41], [-5.34, 6.8, 13.41], [-2.34, 6.8, 15.08], [2.34, 3.73, 15.08], [-1.51, 9.02, 15.46], [1.51, 5.94, 15.46], [0.29, 1.54, 16.36], [-0.29, 10.75, 16.36], [1.51, 3.27, 17.27], [-1.51, 6.35, 17.27], [2.34, 5.49, 17.65], [-2.34, 8.56, 17.65], [0.65, 2.42, 19.32], [5.34, 5.49, 19.32], [-4.5, 6.35, 19.7], [-1.49, 9.42, 19.7], [2.71, 4.61, 20.61], [-2.71, 7.68, 20.61], [4.5, 5.94, 21.51], [1.49, 2.87, 21.51], [-0.65, 9.87, 21.9], [-5.34, 6.8, 21.9], [-2.34, 6.8, 23.56], [2.34, 3.73, 23.56], [-1.51, 9.02, 23.94], [1.51, 5.94, 23.94], [0.29, 1.54, 24.85], [-0.29, 10.75, 24.85], [1.52, 3.26, 25.77], [-1.5, 6.34, 25.75], [2.35, 5.48, 26.15], [-2.33, 8.56, 26.15], [0.68, 2.41, 27.8], [-0.66, 11.61, 27.82], [-4.5, 6.34, 28.17], [-1.5, 9.37, 28.21], [2.66, 4.58, 29.26], [-2.72, 7.64, 29.13], [4.58, 5.8, 30.15], [1.46, 2.77, 30.12], [-0.67, 9.72, 30.39], [-5.22, 6.66, 30.58], [3.63, 6.78, 6.6], [2.35, 9.86, 6.6], [-1.61, 2.78, 7.12], [-4.39, 5.85, 7.12], [0.33, 7.63, 7.84], [-0.34, 4.56, 7.83], [1.5, 9.41, 8.8], [4.49, 6.33, 8.8], [-3.62, 5.47, 9.23], [3.62, 8.54, 9.23], [0.65, 8.56, 10.83], [-0.66, 5.49, 10.83], [1.48, 6.34, 11.21], [-1.48, 3.27, 11.21], [-3.28, 4.61, 12.12], [3.28, 7.68, 12.12], [-1.49, 5.94, 13.03], [1.49, 9.02, 13.03], [-0.65, 3.73, 13.41], [0.65, 6.8, 13.41], [3.65, 6.8, 15.08], [2.34, 9.87, 15.08], [-1.51, 2.87, 15.46], [-4.48, 5.94, 15.46], [0.29, 7.68, 16.36], [-0.29, 4.61, 16.36], [1.51, 9.42, 17.27], [4.48, 6.35, 17.27], [-3.65, 5.49, 17.65], [-2.34, 2.42, 17.65], [0.65, 8.56, 19.32], [-0.65, 5.49, 19.32], [1.49, 6.35, 19.7], [-1.49, 3.27, 19.7], [-3.28, 4.61, 20.61], [3.28, 7.68, 20.61], [-1.49, 5.94, 21.51], [1.49, 9.02, 21.51], [-0.65, 3.73, 21.9], [0.65, 6.8, 21.9], [3.65, 6.8, 23.56], [2.34, 9.87, 23.56], [-1.51, 2.87, 23.94], [-4.48, 5.94, 23.94], [0.29, 7.68, 24.85], [-0.29, 4.61, 24.85], [1.5, 9.41, 25.75], [4.49, 6.33, 25.77], [-3.66, 5.5, 26.14], [-2.34, 2.41, 26.13], [0.66, 8.55, 27.75], [-0.63, 5.5, 27.74], [1.52, 6.34, 28.19], [-1.46, 3.26, 28.14], [-3.3, 4.56, 29.01], [3.4, 7.64, 29.22], [-1.52, 5.85, 29.93], [1.5, 8.97, 29.94], [-0.71, 3.59, 30.37], [0.67, 6.65, 30.36], [1.36, 6.48, 44.6], [-0.98, 7.2, 44.27], [-0.29, 5.04, 44.32], [0.86, 2.03, 43.95], [1.61, 4.42, 43.44], [-1.32, 9.24, 43.68], [0.79, 8.44, 43.18], [-2.9, 7.74, 42.84], [2.5, 6.57, 42.5], [0.01, 6.16, 42.3], [1.49, 2.9, 41.95], [3.49, 3.92, 41.83], [-0.85, 8.4, 41.31], [-1.88, 6.4, 41.24], [1.26, 4.82, 40.83], [1.57, 7.46, 40.53], [-3.23, 8.0, 40.38], [3.4, 5.63, 40.04], [-1.88, 9.65, 39.67], [-0.45, 6.53, 39.58], [-2.87, 5.96, 39.05], [0.17, 4.46, 39.0], [2.23, 3.73, 38.59], [1.6, 6.13, 38.25], [-2.01, 8.05, 38.09], [1.46, 1.55, 37.8], [-0.02, 7.52, 37.47], [-1.01, 5.49, 37.35], [0.6, 3.77, 36.75], [2.59, 4.77, 36.65], [-3.24, 6.35, 36.32], [-2.87, 8.91, 36.01], [1.2, 6.39, 35.88], [-1.1, 7.19, 35.5], [-0.4, 5.01, 35.12], [1.05, 1.92, 35.09], [1.67, 4.31, 34.52], [-1.29, 9.11, 34.41], [0.79, 8.45, 34.16], [-3.01, 7.85, 33.53], [2.6, 6.4, 33.73], [0.07, 6.09, 33.31], [1.59, 3.19, 32.54], [3.59, 4.13, 32.9], [-0.79, 8.52, 32.28], [-1.8, 6.54, 32.18], [1.9, 5.15, 31.46], [1.56, 7.59, 32.03], [-1.63, 3.41, 44.6], [-3.97, 4.13, 44.27], [2.71, 8.11, 44.32], [3.86, 5.1, 43.95], [4.6, 7.5, 43.44], [-4.31, 6.16, 43.68], [-2.21, 5.36, 43.18], [0.09, 10.82, 42.84], [-0.49, 3.49, 42.5], [-2.98, 3.09, 42.3], [4.49, 5.97, 41.95], [0.49, 0.85, 41.83], [-3.84, 5.33, 41.31], [1.12, 9.48, 41.24], [4.25, 7.89, 40.83], [-1.43, 4.39, 40.53], [-0.23, 11.08, 40.38], [0.4, 2.56, 40.04], [-4.87, 6.57, 39.67], [2.55, 9.6, 39.58], [0.13, 9.03, 39.05], [3.17, 7.54, 39.0], [5.22, 6.81, 38.59], [-1.4, 3.05, 38.25], [0.99, 11.13, 38.09], [4.45, 4.62, 37.8], [-3.01, 4.44, 37.47], [1.98, 8.56, 37.35], [3.59, 6.8, 36.79], [-0.41, 1.75, 36.67], [-0.23, 9.41, 36.35], [0.14, 12.02, 36.06], [-1.75, 3.39, 35.85], [1.89, 10.29, 35.51], [2.6, 8.03, 35.27], [4.13, 4.94, 35.17], [4.7, 7.35, 34.58], [-4.39, 6.09, 34.41], [-2.29, 5.39, 34.09], [0.07, 10.86, 33.51], [-0.39, 3.43, 33.55], [-2.8, 2.87, 33.52], [4.4, 6.14, 32.58], [0.37, 1.21, 32.76], [-3.93, 5.76, 32.23], [1.68, 9.76, 32.22], [4.11, 8.03, 31.45], [-1.97, 4.34, 31.9]], "relaxed_positions_A": [[-2.36, 6.78, 6.6], [2.35, 3.71, 6.6], [-1.61, 8.92, 7.12], [1.6, 5.85, 7.12], [0.33, 1.49, 7.84], [-0.34, 10.7, 7.83], [1.5, 3.26, 8.8], [-1.5, 6.33, 8.8], [2.37, 5.47, 9.23], [-2.37, 8.54, 9.23], [0.65, 2.42, 10.83], [5.33, 5.49, 10.83], [-4.51, 6.34, 11.21], [-1.48, 9.41, 11.21], [2.71, 4.61, 12.12], [-2.71, 7.68, 12.12], [4.5, 5.94, 13.03], [1.49, 2.87, 13.03], [-0.65, 9.87, 13.41], [-5.34, 6.8, 13.41], [-2.34, 6.8, 15.08], [2.34, 3.73, 15.08], [-1.51, 9.02, 15.46], [1.51, 5.94, 15.46], [0.29, 1.54, 16.36], [-0.29, 10.75, 16.36], [1.51, 3.27, 17.27], [-1.51, 6.35, 17.27], [2.34, 5.49, 17.65], [-2.34, 8.56, 17.65], [0.65, 2.42, 19.32], [5.34, 5.49, 19.32], [-4.5, 6.35, 19.7], [-1.49, 9.42, 19.7], [2.71, 4.61, 20.61], [-2.71, 7.68, 20.61], [4.5, 5.94, 21.51], [1.49, 2.87, 21.51], [-0.65, 9.87, 21.9], [-5.34, 6.8, 21.9], [-2.34, 6.8, 23.56], [2.34, 3.73, 23.56], [-1.51, 9.02, 23.94], [1.51, 5.94, 23.94], [0.29, 1.54, 24.85], [-0.29, 10.75, 24.85], [1.51, 3.27, 25.76], [-1.51, 6.35, 25.75], [2.35, 5.48, 26.15], [-2.35, 8.56, 26.15], [0.68, 2.43, 27.81], [-0.66, 11.65, 27.83], [-4.5, 6.36, 28.19], [-1.51, 9.4, 28.24], [2.66, 4.6, 29.26], [-2.71, 7.66, 29.17], [4.57, 5.86, 30.15], [1.43, 2.8, 30.14], [-0.67, 9.78, 30.41], [-5.22, 6.7, 30.57], [3.63, 6.78, 6.6], [2.35, 9.86, 6.6], [-1.61, 2.78, 7.12], [-4.39, 5.85, 7.12], [0.33, 7.63, 7.84], [-0.34, 4.56, 7.83], [1.5, 9.41, 8.8], [4.49, 6.33, 8.8], [-3.62, 5.47, 9.23], [3.62, 8.54, 9.23], [0.65, 8.56, 10.83], [-0.66, 5.49, 10.83], [1.48, 6.34, 11.21], [-1.48, 3.27, 11.21], [-3.28, 4.61, 12.12], [3.28, 7.68, 12.12], [-1.49, 5.94, 13.03], [1.49, 9.02, 13.03], [-0.65, 3.73, 13.41], [0.65, 6.8, 13.41], [3.65, 6.8, 15.08], [2.34, 9.87, 15.08], [-1.51, 2.87, 15.46], [-4.48, 5.94, 15.46], [0.29, 7.68, 16.36], [-0.29, 4.61, 16.36], [1.51, 9.42, 17.27], [4.48, 6.35, 17.27], [-3.65, 5.49, 17.65], [-2.34, 2.42, 17.65], [0.65, 8.56, 19.32], [-0.65, 5.49, 19.32], [1.49, 6.35, 19.7], [-1.49, 3.27, 19.7], [-3.28, 4.61, 20.61], [3.28, 7.68, 20.61], [-1.49, 5.94, 21.51], [1.49, 9.02, 21.51], [-0.65, 3.73, 21.9], [0.65, 6.8, 21.9], [3.65, 6.8, 23.56], [2.34, 9.87, 23.56], [-1.51, 2.87, 23.94], [-4.48, 5.94, 23.94], [0.29, 7.68, 24.85], [-0.29, 4.61, 24.85], [1.5, 9.42, 25.75], [4.49, 6.34, 25.76], [-3.66, 5.5, 26.14], [-2.34, 2.41, 26.13], [0.65, 8.56, 27.76], [-0.64, 5.49, 27.75], [1.52, 6.36, 28.19], [-1.49, 3.26, 28.14], [-3.31, 4.58, 29.03], [3.35, 7.65, 29.19], [-1.5, 5.85, 29.94], [1.49, 9.01, 29.95], [-0.74, 3.58, 30.38], [0.68, 6.63, 30.38], [1.37, 6.47, 44.65], [-0.97, 7.19, 44.32], [-0.28, 5.03, 44.37], [0.87, 2.02, 44.0], [1.61, 4.41, 43.49], [-1.31, 9.23, 43.73], [0.79, 8.43, 43.23], [-2.9, 7.73, 42.89], [2.51, 6.56, 42.55], [0.02, 6.15, 42.35], [1.5, 2.89, 42.0], [3.49, 3.91, 41.88], [-0.84, 8.39, 41.36], [-1.87, 6.39, 41.29], [1.26, 4.81, 40.88], [1.57, 7.45, 40.58], [-3.22, 7.99, 40.43], [3.4, 5.62, 40.09], [-1.87, 9.63, 39.72], [-0.44, 6.52, 39.63], [-2.86, 5.95, 39.1], [0.18, 4.45, 39.05], [2.23, 3.72, 38.64], [1.6, 6.11, 38.3], [-2.0, 8.04, 38.14], [1.46, 1.54, 37.85], [-0.01, 7.5, 37.52], [-1.01, 5.47, 37.4], [0.61, 3.77, 36.78], [2.6, 4.76, 36.69], [-3.25, 6.34, 36.36], [-2.86, 8.9, 36.04], [1.21, 6.39, 35.92], [-1.09, 7.17, 35.55], [-0.38, 5.0, 35.15], [1.06, 1.89, 35.14], [1.68, 4.29, 34.54], [-1.28, 9.08, 34.45], [0.79, 8.42, 34.19], [-3.02, 7.83, 33.58], [2.6, 6.4, 33.75], [0.09, 6.06, 33.31], [1.59, 3.17, 32.53], [3.6, 4.06, 32.94], [-0.77, 8.51, 32.29], [-1.8, 6.54, 32.22], [1.98, 5.16, 31.51], [1.58, 7.59, 32.03], [-1.63, 3.4, 44.65], [-3.97, 4.12, 44.32], [2.71, 8.1, 44.37], [3.86, 5.09, 44.0], [4.61, 7.49, 43.49], [-4.31, 6.15, 43.73], [-2.2, 5.35, 43.23], [0.1, 10.81, 42.89], [-0.49, 3.48, 42.55], [-2.98, 3.08, 42.35], [4.49, 5.96, 42.0], [0.5, 0.84, 41.88], [-3.84, 5.32, 41.36], [1.12, 9.46, 41.29], [4.26, 7.88, 40.88], [-1.42, 4.38, 40.58], [-0.23, 11.06, 40.43], [0.41, 2.55, 40.09], [-4.87, 6.56, 39.72], [2.55, 9.59, 39.63], [0.13, 9.02, 39.1], [3.17, 7.53, 39.05], [5.23, 6.8, 38.64], [-1.39, 3.04, 38.3], [0.99, 11.11, 38.14], [4.46, 4.61, 37.85], [-3.01, 4.43, 37.52], [1.99, 8.55, 37.4], [3.6, 6.79, 36.83], [-0.4, 1.73, 36.7], [-0.24, 9.4, 36.39], [0.14, 12.0, 36.08], [-1.73, 3.4, 35.89], [1.9, 10.26, 35.56], [2.61, 8.02, 35.3], [4.11, 4.92, 35.18], [4.69, 7.35, 34.62], [-4.4, 6.06, 34.42], [-2.28, 5.4, 34.15], [0.06, 10.82, 33.54], [-0.38, 3.39, 33.59], [-2.8, 2.92, 33.58], [4.4, 6.06, 32.58], [0.38, 1.18, 32.8], [-3.92, 5.75, 32.25], [1.69, 9.75, 32.23], [4.16, 8.02, 31.64], [-1.89, 4.37, 31.97]], "largest_force_eV_per_A": 0.036}, "notes_on_the_results": {"warnings": ["Alone, the slab of Ni₃P has rearranged, moving an atom of P by 1.8 Å. Its bare levels are that slab's, and the work is measured against it."]}, "run_times": ["structure search with the learned potential PET-MAD and D3 (216 atoms): 731 s on 16 vCPUs (AMD EPYC).", "r²SCAN+rVV10 potentials and edges of a bulk crystal in our DFT code (20 atoms): 7 s on 16 vCPUs (AMD EPYC).", "HSE06 band edges of a bulk crystal in our DFT code (20 atoms): 10 s on 60 vCPUs (AMD EPYC).", "r²SCAN+rVV10 relaxation of a slab in our DFT code, 7 runs (96 to 216 atoms): 119 to 1,521 s each on 16 vCPUs (AMD EPYC, Intel Xeon).", "r²SCAN+rVV10 single point of a slab in our DFT code, 3 runs (216 atoms): 422 to 708 s each on 60 vCPUs (AMD EPYC).", "r²SCAN+rVV10 single point of a slab in our DFT code, 4 runs (96 to 120 atoms): 112 to 145 s each on 16 vCPUs (AMD EPYC)."]}